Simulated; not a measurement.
{"formula": "Nb3NiAl2N", "space_group": "Fd-3m", "property": "Bader charges", "method": {"name": "r²SCAN, with Bader's analysis of the density", "program": "our DFT code", "known_error": "In our tests on over 100 crystals, our DFT code's and VASP's mean charges of an element differed by 0.01 e in the median, and by about 0.3 e at most, in perchlorates, where our DFT code's match a calculation with all the electrons."}, "notes": ["A Bader charge is not an oxidation state: in a salt it's usually smaller, and in an alloy it also counts how the atoms share the space.", "Our own script averages the atoms' charges, and gives any maximum of the density on a bond between two like atoms of a non-metal or metalloid to those atoms.", "Electrons between the atoms, as in an electride, count as an atom's unless the density has a maximum there."], "values": {"mean_charges_e": {"Nb": 0.88, "Ni": -2.43, "Al": 0.79, "N": -1.77}, "mean_basin_volumes_Å3": {"Nb": 15.1, "Ni": 20.8, "Al": 10.2, "N": 9.8}}, "structure": {"origin_choice": 2, "cell": {"a": 11.55}, "sites": [["Nb", "48f", 0.4378, 0.125, 0.125], ["Ni", "16c", 0, 0, 0], ["Al", "32e", 0.2073, 0.2073, 0.2073], ["N", "16d", 0.5, 0.5, 0.5]], "relaxed_in": "r²SCAN", "starting_structure": "a guess, made by putting other elements into another crystal's structure, and relaxing or resizing it with learned potentials"}, "ground_state": {"method": "r²SCAN", "program": "our DFT code", "energy_above_hull_meV_per_atom": 0, "magnetic_order": "none"}, "run_times": {"this_property": ["Our DFT code, r²SCAN single point with Bader charges (28 atoms, 6×6×6 k-mesh): 2.6 min on 4 vCPUs (Intel Xeon)."]}}